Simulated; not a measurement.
{"material": "amorphous Ge₂₁Sb₁₄Se₄₈.₁Te₁₆.₉", "family": "chalcogenide glasses", "design": {"Ge": 21, "As": 0, "Sb": 14, "Si": 0, "Ga": 0, "chalcogens": {"Se": 74, "Te": 26}}, "nominal_atomic_percent": {"Ge": 21, "Sb": 14, "Se": 48.1, "Te": 16.9}, "method": "One small cell of this glass, which a learned potential quenched from the melt. r²SCAN-D3 in the DFT code relaxed the atoms without spin, in a cell whose volume the potential had set, and HSE06 was run on the result. A gap lies between a cell's highest filled and lowest empty levels at Γ. The gap without tail states leaves about four orbitals per hundred atoms out of each band. The formation energy is from the elements' crystals, with no correction. The quench is many orders of magnitude faster than any real melt's, and the glass has no hydrogen or pores, so a deposited film may be denser or lighter. This composition may crystallise or unmix when it is really melted. In tests r²SCAN-D3 lowered the potential's resting cells by 20 to 75 meV/atom, so the potential's structures are approximate.", "check_against_measurements": "None of these values has been checked against measurements.", "atoms_in_the_cell": {"Ge": 17, "Sb": 10, "Se": 38, "Te": 13}, "shows_crystalline_order": false, "formation_energy_ev_per_atom": -0.132, "relaxation": {"converged": true, "steps": 36, "energy_change_ev": -2.378, "largest_force_left_ev_per_angstrom": 0.037}, "structure_from_the_learned_potential": {"cubic_cell_side_angstrom": 13.613, "positions_angstrom": {"Ge": [[7.64, 10.731, 1.565], [0.23, 3.334, 5.132], [11.264, 7.073, 11.123], [5.15, 6.922, 5.737], [11.124, 10.165, 1.812], [5.528, 1.408, 10.438], [2.672, 8.921, 4.157], [10.617, 3.668, 3.667], [2.369, 2.976, 11.488], [10.913, 1.86, 6.607], [0.145, 2.292, 8.875], [2.206, 7.771, 7.414], [7.637, 7.223, 12.22], [4.584, 6.171, 12.371], [7.938, 13.564, 7.647], [12.469, 13.434, 0.426], [8.993, 8.458, 8.932]], "Sb": [[9.271, 0.583, 13.457], [6.903, 4.273, 4.36], [1.176, 7.921, 11.702], [12.451, 9.064, 4.735], [2.06, 11.283, 1.705], [7.444, 11.691, 10.988], [11.506, 5.654, 7.499], [8.395, 10.528, 4.805], [6.711, 3.459, 0.345], [0.141, 10.051, 8.817]], "Se": [[1.014, 3.918, 7.297], [8.951, 11.761, 8.781], [9.312, 0.342, 5.756], [11.805, 8.004, 2.431], [7.315, 6.353, 6.339], [3.984, 6.272, 7.727], [9.51, 10.692, 0.131], [12.62, 5.073, 4.074], [2.517, 10.078, 7.754], [3.975, 3.11, 9.723], [10.934, 11.205, 4.01], [7.032, 9.019, 10.653], [1.408, 0.313, 8.991], [2.181, 3.137, 3.771], [1.417, 7.153, 5.221], [4.802, 9.227, 5.206], [7.849, 8.802, 2.929], [0.406, 7.363, 9.047], [1.482, 11.011, 4.235], [7.725, 12.476, 3.163], [12.914, 11.034, 0.486], [4.812, 5.707, 3.716], [5.91, 12.888, 6.54], [3.672, 7.95, 11.085], [10.819, 0.545, 1.947], [9.684, 5.928, 9.437], [5.763, 1.27, 12.81], [11.415, 1.715, 8.89], [9.819, 3.964, 6.237], [1.018, 10.458, 11.188], [12.707, 1.259, 5.167], [10.777, 9.364, 10.327], [9.21, 3.142, 13.242], [0.237, 3.724, 10.794], [11.419, 0.306, 11.977], [6.047, 7.217, 0.389], [6.625, 2.148, 2.599], [9.76, 6.951, 13.146]], "Te": [[4.933, 12.514, 9.967], [8.848, 5.489, 2.742], [7.726, 2.055, 9.174], [4.928, 1.61, 6.276], [4.57, 12.569, 2.237], [2.863, 0.852, 4.624], [6.575, 5.211, 10.908], [1.136, 0.975, 0.893], [10.296, 7.839, 6.107], [2.684, 8.504, 1.599], [5.521, 11.022, 0.132], [3.049, 4.416, 13.573], [1.827, 0.415, 11.799]]}}, "structure_relaxed_by_dft": {"cubic_cell_side_angstrom": 13.613, "positions_angstrom": {"Ge": [[7.519, 10.59, 2.164], [13.548, 3.171, 4.579], [11.148, 7.062, 11.393], [4.996, 6.809, 5.656], [11.211, 10.26, 2.022], [5.928, 1.311, 10.889], [2.458, 8.666, 3.565], [10.25, 3.32, 2.935], [2.554, 2.815, 11.149], [10.875, 2.058, 6.706], [0.325, 2.713, 8.362], [1.913, 8.048, 7.241], [7.39, 7.249, 12.357], [4.514, 5.846, 12.408], [7.735, 0.14, 7.85], [12.474, 13.134, 0.169], [9.153, 8.587, 8.964]], "Sb": [[9.344, 0.567, 0.414], [7.089, 4.159, 4.718], [1.161, 7.956, 12.246], [12.666, 9.126, 4.938], [2.308, 11.366, 1.104], [7.668, 11.539, 11.164], [11.45, 5.696, 7.797], [8.813, 10.94, 5.15], [7.289, 3.932, 0.8], [13.576, 10.25, 9.176]], "Se": [[0.673, 4.273, 6.581], [8.584, 11.687, 8.652], [9.127, 0.608, 5.972], [11.898, 8.106, 2.66], [7.116, 6.523, 6.478], [3.811, 6.784, 7.729], [9.357, 10.736, 0.645], [12.48, 4.517, 2.992], [1.956, 10.381, 7.291], [4.483, 2.909, 9.778], [11.249, 11.455, 4.114], [6.985, 9.012, 10.686], [1.66, 0.799, 8.263], [1.847, 2.609, 3.282], [1.181, 7.178, 5.05], [4.614, 8.896, 4.485], [8.072, 8.902, 3.744], [0.211, 7.662, 8.918], [1.521, 10.862, 3.615], [7.511, 12.506, 3.55], [12.828, 10.752, 0.375], [4.615, 4.952, 4.213], [5.502, 13.448, 7.093], [3.325, 7.367, 11.038], [11.428, 0.429, 2.051], [9.528, 6.064, 9.609], [6.352, 1.471, 13.147], [11.658, 2.213, 8.936], [10.075, 4.191, 6.138], [1.472, 10.409, 11.348], [12.55, 1.157, 5.285], [10.903, 9.425, 10.584], [9.82, 3.176, 0.327], [0.901, 4.199, 10.143], [11.006, 0.044, 12.017], [5.672, 7.187, 0.427], [6.716, 2.322, 2.703], [9.514, 7.055, 13.285]], "Te": [[5.065, 12.463, 10.605], [8.701, 5.598, 2.831], [8.093, 1.984, 9.592], [4.891, 2.169, 6.097], [4.535, 12.932, 1.811], [3.063, 0.768, 4.465], [6.535, 5.286, 10.858], [1.335, 0.32, 0.379], [10.461, 7.766, 6.159], [2.106, 7.247, 1.416], [5.644, 10.773, 0.371], [3.038, 3.948, 13.464], [1.543, 0.383, 10.877]]}}, "run_times": ["a learned potential's quench at 0.5 K/ps in LAMMPS, 4 melts to a run, 4 runs (399 to 401 atoms): 5,591 to 5,796 s each on 4 vCPUs (AMD EPYC).", "a learned potential's quench of 6 small cells in LAMMPS (82 atoms): 195 s on 4 vCPUs (AMD EPYC).", "r²SCAN-D3 relaxation, 6 runs (78 to 83 atoms): 170 to 531 s each on 16 vCPUs (AMD EPYC).", "r²SCAN-D3 single point, 6 runs (78 to 83 atoms): 11 to 20 s each on 16 vCPUs (AMD EPYC).", "HSE06 single point, 6 runs (78 to 83 atoms): 43 to 52 s each on 16 vCPUs (AMD EPYC)."]}